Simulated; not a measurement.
{"series": "Adsorption of AlMe2Cl on NHx-ended nitrides, beyond DFT", "what_changes": "the nitride", "about": "These values are gathered from the members' own records, and the series may have further members that aren't given here. A pair of members is compared in the methods that have both. The methods disagree on it if two put it in opposite orders, each by more than any stated margin, and it's otherwise too close to tell if one is within that margin. Signs are counted likewise. A percentage is null where the mean size is within the margin. Agreement between methods doesn't show that they're right.", "quantities": [{"quantity": "adsorption energy, in eV", "methods_and_checks": ["Plane-wave PAW DFT, with one adsorbate in a periodic slab's cell. A learned potential proposed the poses, r²SCAN+rVV10 relaxed the best, and the other functionals took its lowest structure, which they relaxed again on metals and left as it was elsewhere, so another form may be lower in them. Each value is for the lowest structure found in which the adsorbate stays whole, counted from the clean slab and the free adsorbate, and is negative for binding. A member that reacted in every start, or in effect in its lowest structure, is missing. Reactions weren't searched for and no barrier was calculated, so a member with no remark on a lower product may be only metastable too. Members can also differ in their cell, as each one's coverage shows, and unlike surfaces in their slab's thickness and in how fully they're ended. The methods beyond DFT are single points on r²SCAN+rVV10's structures. The RPA takes the whole slab and PBEsol's orbitals, and rSE adds renormalised single excitations. A CCSD(T)-corrected value is RPA+rSE's on the slab, or failing that r²SCAN+rVV10's, plus CCSD(T)'s difference from it on a capped cluster."], "members": [{"member": "AlN(0001), with NH₂ on three in four of the top Al atoms and NH₃ on the rest", "note": "1.0 per nm²; Al bonded to the surface's N at 2.03 Å, hydrogen-bonded; counted from the monomer, though its vapour can be largely dimers; in r²SCAN+rVV10 its class is unchecked against measurements; in RPA+rSE its class is unchecked against measurements", "RPA+rSE": -1.31, "RPA": -1.14, "r²SCAN+rVV10": -1.41, "rev-vdW-DF2": -1.18, "RPBE-D3": -1.31, "HSE06-D3": -1.47, "ωB97M-V": -1.42}, {"member": "β-Si₃N₄(0001) with 6.0 NH₂ and 6.0 NH per nm²", "note": "0.7 per nm²; Al bonded to the surface's N at 1.99 Å, hydrogen-bonded; counted from the monomer, though its vapour can be largely dimers; in r²SCAN+rVV10 its class is unchecked against measurements; in CCSD(T) its class is unchecked against measurements", "CCSD(T)-corrected": -1.69, "RPA+rSE": -1.69, "RPA": -1.57, "r²SCAN+rVV10": -1.78, "rev-vdW-DF2": -1.6, "RPBE-D3": -1.65, "HSE06-D3": -1.9, "ωB97M-V": -1.75}, {"member": "TiN(111), with a full layer of NH in the places of the next N", "note": "1.1 per nm²; Al bonded to the surface's N at 1.93 Å, hydrogen-bonded, with 1 N–H bond of the slab opened; counted from the monomer, though its vapour can be largely dimers; in r²SCAN+rVV10 its class is unchecked against measurements; in RPA its class is unchecked against measurements", "RPA": -1.24, "r²SCAN+rVV10": -1.5, "rev-vdW-DF2": -1.28, "vdW-DF2": -0.93}, {"member": "GaN(0001), with NH₂ on three in four of the top Ga atoms and NH₃ on the rest", "note": "1.0 per nm²; Al bonded to the surface's N at 2.03 Å, hydrogen-bonded; counted from the monomer, though its vapour can be largely dimers; in r²SCAN+rVV10 its class is unchecked against measurements; in RPA+rSE its class is unchecked against measurements", "RPA+rSE": -1.27, "RPA": -1.12, "r²SCAN+rVV10": -1.4, "rev-vdW-DF2": -1.15, "RPBE-D3": -1.24, "HSE06-D3": -1.46, "ωB97M-V": -1.38}, {"member": "θ-TaN(0001), with a full layer of NH in the places of the next N", "note": "1.1 per nm²; Al bonded to the surface's N at 1.99 Å, hydrogen-bonded; counted from the monomer, though its vapour can be largely dimers; in r²SCAN+rVV10 its class is unchecked against measurements; in RPA its class is unchecked against measurements", "RPA": -0.97, "r²SCAN+rVV10": -1.23, "rev-vdW-DF2": -0.99, "vdW-DF2": -0.67}], "agreement": {"margin": 0.05, "all methods": {"on_each_member's_sign": {"agree": 5, "disagree": 0}, "on_each_pair's_order": {"agree": 9, "disagree": 0, "too_close_to_tell": 1}}, "r²SCAN+rVV10 against RPA": {"on_each_member's_sign": {"agree": 5, "disagree": 0}, "on_each_pair's_order": {"agree": 9, "disagree": 0, "too_close_to_tell": 1}, "mean_difference": -0.256, "mean_absolute_difference_as_percent_of_the_mean_size": 21.2, "mean_absolute_difference_in_changes_between_members_as_percent_of_their_mean_size": 11.4}, "rev-vdW-DF2 against RPA": {"on_each_member's_sign": {"agree": 5, "disagree": 0}, "on_each_pair's_order": {"agree": 9, "disagree": 0, "too_close_to_tell": 1}, "mean_difference": -0.032, "mean_absolute_difference_as_percent_of_the_mean_size": 2.6, "mean_absolute_difference_in_changes_between_members_as_percent_of_their_mean_size": 3.8}, "RPA+rSE against RPA": {"on_each_member's_sign": {"agree": 3, "disagree": 0}, "on_each_pair's_order": {"agree": 2, "disagree": 0, "too_close_to_tell": 1}, "mean_difference": -0.147, "mean_absolute_difference_as_percent_of_the_mean_size": 11.5, "mean_absolute_difference_in_changes_between_members_as_percent_of_their_mean_size": 11.1}, "RPBE-D3 against RPA": {"on_each_member's_sign": {"agree": 3, "disagree": 0}, "on_each_pair's_order": {"agree": 2, "disagree": 0, "too_close_to_tell": 1}, "mean_difference": -0.123, "mean_absolute_difference_as_percent_of_the_mean_size": 9.7, "mean_absolute_difference_in_changes_between_members_as_percent_of_their_mean_size": 20.0}, "HSE06-D3 against RPA": {"on_each_member's_sign": {"agree": 3, "disagree": 0}, "on_each_pair's_order": {"agree": 2, "disagree": 0, "too_close_to_tell": 1}, "mean_difference": -0.333, "mean_absolute_difference_as_percent_of_the_mean_size": 26.1, "mean_absolute_difference_in_changes_between_members_as_percent_of_their_mean_size": 2.2}, "ωB97M-V against RPA": {"on_each_member's_sign": {"agree": 3, "disagree": 0}, "on_each_pair's_order": {"agree": 2, "disagree": 0, "too_close_to_tell": 1}, "mean_difference": -0.24, "mean_absolute_difference_as_percent_of_the_mean_size": 18.8, "mean_absolute_difference_in_changes_between_members_as_percent_of_their_mean_size": 22.2}, "vdW-DF2 against RPA": {"on_each_member's_sign": {"agree": 2, "disagree": 0}, "on_each_pair's_order": {"agree": 1, "disagree": 0}, "mean_difference": 0.305, "mean_absolute_difference_as_percent_of_the_mean_size": 27.6, "mean_absolute_difference_in_changes_between_members_as_percent_of_their_mean_size": 3.7}}}]}